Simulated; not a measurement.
{"solid": "Mo2C", "about": "A crystal that was tested as a rival to conductors in their atomic layer deposition. It may be unstable, or no solid at these temperatures. It was relaxed from a database's structure, with no shaking. No other forms were searched, so this needn't be the lowest or the usual one.", "method": "Plane-wave PAW DFT, with no Hubbard U or spin–orbit coupling. rev-vdW-DF2 made the structures, and the other functionals are single points on those. Each energy had a search for lower electronic states, and is extrapolated to no smearing. optB88-vdW is close kin to rev-vdW-DF2, so their agreement shows little, and RPBE has no dispersion, which leaves layered and molecular crystals strained or unbound. Every functional's thermal terms come from rev-vdW-DF2's harmonic phonons (by phonopy), at a fixed volume, with no electronic, magnetic or configurational entropy. Melting, sublimation and other changes of phase are ignored.", "lab_check": "This sort of solid hasn't been checked against measurements here.", "formation_in_eV_an_atom": {"from": "solid Mo and graphite", "static_energy": {"rev-vdW-DF2": -0.171, "r²SCAN+rVV10": -0.148, "optB88-vdW": -0.15, "RPBE": -0.131}, "agreement_on_that": "The methods agree on the sign, and range over 0.04 eV an atom, or 27% of their mean.", "enthalpy_at_298_K": {"rev-vdW-DF2": -0.188, "r²SCAN+rVV10": -0.165, "optB88-vdW": -0.167, "RPBE": -0.148}, "free_energy_at_200_°C": {"rev-vdW-DF2": -0.191, "r²SCAN+rVV10": -0.168, "optB88-vdW": -0.169, "RPBE": -0.151}, "free_energy_at_300_°C": {"rev-vdW-DF2": -0.192, "r²SCAN+rVV10": -0.169, "optB88-vdW": -0.171, "RPBE": -0.152}, "free_energy_at_400_°C": {"rev-vdW-DF2": -0.194, "r²SCAN+rVV10": -0.17, "optB88-vdW": -0.172, "RPBE": -0.154}}, "in_rev-vdW-DF2": {"space_group": "Pbcn (60)", "volume_in_Å³_an_atom": 12.42, "shortest_distances_in_Å": {"C–C": 2.998, "C–Mo": 2.098, "Mo–Mo": 2.872}, "structure": {"cell": {"a_Å": 4.731, "b_Å": 6.046, "c_Å": 5.21, "alpha": 90.0, "beta": 90.0, "gamma": 90.0}, "fractional_positions": "Mo 0.2451 0.8779 0.5797; Mo 0.7451 0.6221 0.4203; Mo 0.2549 0.6221 0.0797; Mo 0.7549 0.8779 0.9203; Mo 0.2451 0.1221 0.0797; Mo 0.7451 0.3779 0.9203; Mo 0.2549 0.3779 0.5797; Mo 0.7549 0.1221 0.4203; C 0.5000 0.8773 0.2500; C 0.0000 0.6227 0.7500; C 0.5000 0.1227 0.7500; C 0.0000 0.3773 0.2500"}, "phonons": {"atoms_in_the_supercell": 48, "highest_in_cm⁻¹_with_no_LO–TO_splitting": 697, "zero_point_energy_in_eV_an_atom": 0.063, "entropy_at_298_K_in_J/K_a_mole_of_formula_units": 64.5}}, "run_times": ["rev-vdW-DF2 relaxation of a crystal (12 atoms): 17 s on 16 vCPUs (AMD EPYC).", "rev-vdW-DF2 single point, with a search for lower electronic states (12 atoms): 27 s on 16 vCPUs (AMD EPYC).", "r²SCAN+rVV10 single point, with a search for lower electronic states (12 atoms): 53 s on 16 vCPUs (AMD EPYC).", "optB88-vdW single point, with a search for lower electronic states (12 atoms): 28 s on 16 vCPUs (AMD EPYC).", "RPBE single point, with a search for lower electronic states (12 atoms): 20 s on 16 vCPUs (AMD EPYC).", "rev-vdW-DF2 forces for phonopy's finite displacements, in the DFT code (48 atoms): 106 s on 16 vCPUs (AMD EPYC)."]}